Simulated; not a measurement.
{"solid": "Ru2P", "about": "A crystal that was tested as a rival to conductors in their atomic layer deposition. It may be unstable, or no solid at these temperatures. It was relaxed from a database's structure, with no shaking. No other forms were searched, so this needn't be the lowest or the usual one.", "method": "Plane-wave PAW DFT, with no Hubbard U or spin–orbit coupling. rev-vdW-DF2 made the structures, and the other functionals are single points on those. Each energy had a search for lower electronic states, and is extrapolated to no smearing. optB88-vdW is close kin to rev-vdW-DF2, so their agreement shows little, and RPBE has no dispersion, which leaves layered and molecular crystals strained or unbound. Every functional's thermal terms come from rev-vdW-DF2's harmonic phonons (by phonopy), at a fixed volume, with no electronic, magnetic or configurational entropy. Melting, sublimation and other changes of phase are ignored.", "lab_check": "This sort of solid hasn't been checked against measurements here.", "formation_in_eV_an_atom": {"from": "solid Ru and black phosphorus", "static_energy": {"rev-vdW-DF2": -0.376, "r²SCAN+rVV10": -0.448, "optB88-vdW": -0.333, "RPBE": -0.399}, "agreement_on_that": "The methods agree on the sign, and range over 0.11 eV an atom, or 30% of their mean.", "enthalpy_at_298_K": {"rev-vdW-DF2": -0.375, "r²SCAN+rVV10": -0.448, "optB88-vdW": -0.332, "RPBE": -0.399}, "free_energy_at_200_°C": {"rev-vdW-DF2": -0.383, "r²SCAN+rVV10": -0.456, "optB88-vdW": -0.34, "RPBE": -0.406}, "free_energy_at_300_°C": {"rev-vdW-DF2": -0.384, "r²SCAN+rVV10": -0.457, "optB88-vdW": -0.341, "RPBE": -0.408}, "free_energy_at_400_°C": {"rev-vdW-DF2": -0.386, "r²SCAN+rVV10": -0.459, "optB88-vdW": -0.343, "RPBE": -0.41}}, "in_rev-vdW-DF2": {"space_group": "Pnma (62)", "volume_in_Å³_an_atom": 13.24, "shortest_distances_in_Å": {"P–Ru": 2.273, "Ru–Ru": 2.729}, "structure": {"cell": {"a_Å": 5.868, "b_Å": 3.874, "c_Å": 6.989, "alpha": 90.0, "beta": 90.0, "gamma": 90.0}, "fractional_positions": "P 0.2494 0.2500 0.1108; P 0.7506 0.7500 0.8892; P 0.7494 0.2500 0.3892; P 0.2506 0.7500 0.6108; Ru 0.5148 0.7500 0.1533; Ru 0.4852 0.2500 0.8467; Ru 0.0148 0.7500 0.3467; Ru 0.9852 0.2500 0.6533; Ru 0.8603 0.2500 0.0777; Ru 0.1397 0.7500 0.9223; Ru 0.3603 0.2500 0.4223; Ru 0.6397 0.7500 0.5777"}, "phonons": {"atoms_in_the_supercell": 48, "highest_in_cm⁻¹_with_no_LO–TO_splitting": 447, "zero_point_energy_in_eV_an_atom": 0.042, "entropy_at_298_K_in_J/K_a_mole_of_formula_units": 84.3}}, "doubts": ["Some of these results are doubtful; see the notes after them."], "notes_on_the_results": {"doubts": ["0.6% of its modes are imaginary, down to 50i cm⁻¹, so either this structure would distort or the supercell or its k-mesh is too small. They count as 50 cm⁻¹, which makes its entropy doubtful."]}, "run_times": ["rev-vdW-DF2 relaxation of a crystal (12 atoms): 16 s on 16 vCPUs (AMD EPYC).", "rev-vdW-DF2 single point, with a search for lower electronic states (12 atoms): 32 s on 16 vCPUs (AMD EPYC).", "r²SCAN+rVV10 single point, with a search for lower electronic states (12 atoms): 91 s on 16 vCPUs (AMD EPYC).", "optB88-vdW single point, with a search for lower electronic states (12 atoms): 31 s on 16 vCPUs (AMD EPYC).", "RPBE single point, with a search for lower electronic states (12 atoms): 25 s on 16 vCPUs (AMD EPYC).", "rev-vdW-DF2 forces for phonopy's finite displacements, in the DFT code (48 atoms): 166 s on 16 vCPUs (AMD EPYC)."]}